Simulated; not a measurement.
{"property": "nucleation of a metal on a surface: a small cluster, flat against heaped", "metal": "Pt", "atoms": 2, "substrate": "β-Si₃N₄(10-10) with 4.5 NH₂ and 4.5 NH per nm²", "series": ["Pt clusters on β-Si₃N₄(10-10) with 4.5 NH₂ and 4.5 NH per nm², by the number of atoms", "Clusters of 2 atoms on β-Si₃N₄(10-10) with 4.5 NH₂ and 4.5 NH per nm², by the metal", "Clusters of 2 Pt atoms, by the substrate"], "slab": "The slab was cut from the bulk crystal, with six planes of Si. Its lowest layers are held at the bulk's places, and their cut bonds are capped with H. Its top was annealed with the learned potential PET-MAD-S 1.6, and r²SCAN+rVV10 then chose among several forms. Its cell has 120 atoms.", "method": "Plane-wave PAW DFT, with a dipole correction, a 2×2 k-mesh and 0.03 eV of Gaussian smearing, from which the energies are extrapolated to none. r²SCAN+rVV10 (cutoff 570 eV) chose the structures. PBEsol (510 eV) and rev-vdW-DF2 (510 eV) relaxed those again wherever they give a value, with no wider search. All are on r²SCAN+rVV10's lattice. HSE06+D3(BJ) (510 eV) gives single points on r²SCAN+rVV10's structures. In the DFT code each final energy had a search for lower electronic states with collinear spins, which doesn't try every magnetic order. There is no spin–orbit, zero-point or thermal term, and no vibrations were calculated. The free atom is in each method's lowest state, which needn't be the real atom's.", "search": "The learned potentials PET-MAD-S v1.6.0 and PET-OMat-S v1.0.0 (with D3) and a third one relaxed 406 random, grown and altered starts, some of them as deep as the lone adatom, and any that split or came within 4.3 Å of its periodic image was dropped. r²SCAN+rVV10 at 450 eV on a 1×1 k-mesh shifted off Γ began to relax 23 of their low structures, and went on with 8, of which 4 had the full settings. A potential also chose some of the relaxations' steps, but every structure here ends on DFT's own forces (at most 0.06 eV/Å, or 0.08 in the other relaxed methods).", "definitions": "A cluster is heaped if an atom sits on top of others, or stands over 1.2 Å above one and clearly further from the slab, so an upright one counts. Any other is called flat, and can be tilted, puckered or even three-dimensional. Either may be a saddle. One under which a bond of the slab has parted counts apart, as reacted. Reactions, alloying and defects weren't searched for. But for their difference, the energies are of the lower of flat and heaped, and a positive binding is a gain.", "known_errors": "This method missed our own marks against measurements. In r²SCAN+rVV10, dimers' binding on metals had a median error of 47% (0.09 eV; always guessing the measured median gives 34%), too strong in 6 of 14, with the right sign in 10 of 11 changes over 0.1 eV. Lone atoms' binding, nearly all on metals, had a median error of 26% (0.53 eV; always guessing the measured median gives 15%), too strong in 21 of 26, with the right sign in 48 of 62 changes over 0.1 eV. Whether the flat cluster of six is the lower gave the observed wetting in 50 of 59 pairs, and wrongly said 'wets' in 9 and 'does not wet' in 0, while guessing that metals alone are wetted gets 50. No nitride, silica or passivated face was among these. A search of twice the effort from another seed, on 25 random pairs of this sort, ended over 0.1 eV lower for 8 of 129 structures and as much higher for 1 (by at most 1.2 eV, or 11% of that one's binding against free atoms). It found 6 forms that the first hadn't, and missed 3. With a denser mesh (and a metal one layer thicker) or a wider sheet, the binding per atom of 12 clusters of four against free atoms moved by at most 0.09 eV (2%). Heaped less flat moved by at most 0.11 eV (10% of its mean size), but for one case whose new search missed the lowest heap, by 2.0 eV.", "doubts": ["Some of these results are doubtful; see the notes after them."], "energies_eV": {"heaped less flat, for the whole cluster (positive if flat is lower)": {"r²SCAN+rVV10": 0.36, "PBEsol": 0.03, "rev-vdW-DF2": 0.1, "HSE06+D3(BJ)": 0.16}, "binding per atom, against lone adatoms": {"r²SCAN+rVV10": 0.66, "PBEsol": 0.21, "rev-vdW-DF2": 0.55, "HSE06+D3(BJ)": 0.31}, "binding of the last atom, against a lone adatom": {"r²SCAN+rVV10": 1.31, "PBEsol": 0.43, "rev-vdW-DF2": 1.1, "HSE06+D3(BJ)": 0.61}, "energy per atom over the bulk metal": {"r²SCAN+rVV10": 2.7, "PBEsol": 2.83, "rev-vdW-DF2": 2.57}, "binding per atom, against free atoms": {"r²SCAN+rVV10": 3.41, "PBEsol": 3.58, "rev-vdW-DF2": 3.33, "HSE06+D3(BJ)": 2.99}}, "agreement_on_the_sign": {"heaped less flat, for the whole cluster (positive if flat is lower)": "too close to tell, as a value is within 0.05 eV of zero", "binding per atom, against lone adatoms": "all 4 methods agree"}, "structures_in_r²SCAN+rVV10": {"surface_cell_ang": [[11.56, 0.0], [-1.57, 11.45]], "flat": {"shape": "a line", "raised_atoms": 0, "distances_between_neighbours_ang": [2.37], "each_atom's_nearest_in_the_slab_ang": ["N 2.26, H 2.35, H 2.48", "N 2.32, H 2.53"], "heights_over_the_clean_slab's_highest_atom_but_H_ang": [0.55, 0.52], "largest_move_of_a_slab_atom_but_H_ang": 0.61, "bader_charge_e": -0.24, "atoms'_Hirshfeld_moments_muB": [0.9, 1.0], "moment_of_the_cell_muB": 2.0, "highest_filled_and_lowest_empty_level_on_the_mesh_from_the_vacuum_eV": [-4.73, -3.66], "binding_within_the_cluster_lifted_off_and_frozen_eV": 3.65, "binding_of_that_frozen_cluster_to_the_slab_eV": 3.16, "distance_to_its_periodic_image_ang": 9.9, "atoms_from_its_middle_ang": ["Pt -0.89 -0.78 0.02", "Pt 0.89 0.78 -0.02"], "nearest_slab_atoms_ang": ["N -2.26 -2.50 -0.48", "N 2.20 2.63 -0.51", "H -1.08 0.62 -1.86", "H 0.74 -0.96 -1.84", "H 1.61 3.40 -0.15", "H -3.17 -2.29 -0.07", "H -1.87 -3.37 -0.09", "H 3.61 0.36 -0.22", "H 3.05 2.58 0.03", "H -4.07 -0.43 -0.04", "N 1.47 1.82 -3.04", "Si -2.43 -2.68 -2.25", "N -1.24 0.93 -2.83", "N 0.97 -0.99 -2.84"]}, "heaped": {"shape": "a line", "raised_atoms": 1, "distances_between_neighbours_ang": [2.34], "each_atom's_nearest_in_the_slab_ang": ["H 2.47", "N 2.13, N 2.17"], "heights_over_the_clean_slab's_highest_atom_but_H_ang": [1.61, -0.65], "largest_move_of_a_slab_atom_but_H_ang": 0.31, "bader_charge_e": -0.39, "atoms'_Hirshfeld_moments_muB": [0.0, 0.0], "moment_of_the_cell_muB": 0.0, "highest_filled_and_lowest_empty_level_on_the_mesh_from_the_vacuum_eV": [-4.3, -3.31], "binding_within_the_cluster_lifted_off_and_frozen_eV": 3.68, "binding_of_that_frozen_cluster_to_the_slab_eV": 2.78, "distance_to_its_periodic_image_ang": 11.2, "atoms_from_its_middle_ang": ["Pt -0.28 -0.09 1.13", "Pt 0.28 0.09 -1.13"], "nearest_slab_atoms_ang": ["N -0.58 1.23 -2.71", "N 1.57 -0.67 -2.70", "H -1.29 -2.07 0.05", "H -1.28 1.75 -2.17", "H 2.19 -1.27 -2.15", "H 2.13 2.18 -0.30", "H -3.12 -0.44 0.00", "Si -1.54 0.13 -3.74", "Si 0.65 -1.77 -3.74", "N 2.09 2.12 -3.00", "Si 0.47 2.48 -3.40", "N -2.44 -0.90 -2.73", "Si 2.65 0.56 -3.41", "N -0.24 -2.82 -2.73"]}}, "states_in_HSE06+D3(BJ)": {"flat": {"moment_of_the_cell_muB": 2.0, "highest_filled_and_lowest_empty_level_on_the_mesh_from_the_vacuum_eV": [-5.06, -3.07]}, "heaped": {"moment_of_the_cell_muB": 0.0, "highest_filled_and_lowest_empty_level_on_the_mesh_from_the_vacuum_eV": [-4.86, -2.84]}, "clean slab": {"band_edges_from_the_vacuum_on_a_2x2_mesh_through_Gamma_eV": [-5.44, -0.76]}, "D3's_part_of_heaped_less_flat_which_can_jump_with_coordination_eV": -0.01}, "lone_adatom": {"binding_against_the_free_atom_eV": {"r²SCAN+rVV10": 2.75, "PBEsol": 3.37, "rev-vdW-DF2": 2.79, "HSE06+D3(BJ)": 2.69}, "in_r²SCAN+rVV10": {"each_atom's_nearest_in_the_slab_ang": ["N 2.10, H 2.12, N 2.13"], "heights_over_the_clean_slab's_highest_atom_but_H_ang": [-0.68], "largest_move_of_a_slab_atom_but_H_ang": 0.62, "bader_charge_e": -0.24, "atoms'_Hirshfeld_moments_muB": [0.0], "moment_of_the_cell_muB": 0.0, "highest_filled_and_lowest_empty_level_on_the_mesh_from_the_vacuum_eV": [-3.85, -0.93]}}, "free_atom's_unpaired_electrons": {"r²SCAN+rVV10": 2.0, "PBEsol": 2.0, "rev-vdW-DF2": 2.0, "HSE06+D3(BJ)": 2.0}, "bulk_metal_cohesive_energy_eV": {"r²SCAN+rVV10": 6.11, "PBEsol": 6.41, "rev-vdW-DF2": 5.9}, "clean_slab_in_r²SCAN+rVV10": {"band_edges_from_the_vacuum_on_a_2x2_mesh_through_Gamma_eV": [-4.8, -0.71]}, "notes_on_the_results": {"doubts": ["The lone adatom lies 0.7 Å below the slab's highest atom but H, and so in the surface or a hollow of it.", "Under the flat cluster, a slab atom over 4.5 Å away moved by 1.2 Å, so its energy may include a change of the surface itself.", "Under the heaped cluster, a slab atom over 4.5 Å away moved by 1.1 Å, so its energy may include a change of the surface itself.", "An atom of the heaped cluster lies 0.7 Å below the slab's highest atom but H, and so in the surface or a hollow of it.", "The flat cluster rests on top of the surface's caps, 1.2 Å higher than the foot of the heaped one, which reaches between them, so heaped less flat isn't a preference of shape. Starts at the lone adatom's depth left no lower intact flat one, though a flat one between them may have been missed.", "The program questioned the state or energy of the free atom in PBEsol (fractionally_occupied_shell) and the free atom in rev-vdW-DF2 (fractionally_occupied_shell)."]}, "run_times": ["relaxations with a learned potential, and not DFT, 6 runs (121 to 122 atoms): 1 to 20 s each on one shared H100.", "search for a cluster's structures on the learned potential PET-MAD-S v1.6.0, 2 runs (121 to 122 atoms): 345 to 1,072 s each on 8 vCPUs (AMD EPYC, Intel Xeon).", "search for a cluster's structures on the learned potential PET-OMat-S v1.0.0, 2 runs (121 to 122 atoms): 447 to 1,105 s each on 8 vCPUs (AMD EPYC, Intel Xeon).", "r²SCAN+rVV10 points of a first look at a cluster, in the DFT code, 15 runs (121 to 122 atoms): 11 to 17 s each on one H100.", "r²SCAN+rVV10 points of a first look at a cluster (first steps chosen on PET-MAD-S v1.6.0, corrected to them), in the DFT code, 6 runs (121 to 122 atoms): 22 to 25 s each on one H100.", "r²SCAN+rVV10 points of a first look at a cluster (first steps chosen on PET-OMat-S v1.0.0, corrected to them), in the DFT code, 9 runs (121 to 122 atoms): 17 to 41 s each on one H100.", "r²SCAN+rVV10 points that relax a cluster (first steps chosen on PET-OMat-S v1.0.0, corrected to them), in the DFT code, 3 runs (122 atoms): 17 to 35 s each on one H100.", "r²SCAN+rVV10 points that relax a cluster, in the DFT code, 8 runs (121 to 122 atoms): 10 to 15 s each on one H100.", "r²SCAN+rVV10 points that relax a cluster, with the search for lower states, in the DFT code, 2 runs (122 atoms): 52 to 74 s each on one H100.", "r²SCAN+rVV10 points that relax a cluster, with the search for lower states (first steps chosen on PET-OMat-S v1.0.0, corrected to them), in the DFT code, 2 runs (122 atoms): 43 to 57 s each on one H100.", "search for a cluster's structures at the lone adatom's depth, on the learned potential PET-MAD-S v1.6.0, 3 runs (122 atoms): 203 to 224 s each on 16 vCPUs (AMD EPYC).", "search for a cluster's structures at the lone adatom's depth, on the learned potential PET-OMat-S v1.0.0, 3 runs (122 atoms): 239 to 243 s each on 16 vCPUs (AMD EPYC).", "PBEsol points that relax a cluster, with the search for lower states, in the DFT code, 2 runs (122 atoms): 25 to 29 s each on one H100.", "rev-vdW-DF2 points that relax a cluster, with the search for lower states, in the DFT code, 2 runs (122 atoms): 21 to 27 s each on one H100.", "HSE06+D3(BJ) single point of a cluster on its slab, with the search for lower states, in the DFT code, 3 runs (121 to 122 atoms): 39 to 97 s each on one H100.", "r²SCAN+rVV10 single points of a cluster lifted off its slab, with the search for lower states, in the DFT code, 2 runs (2 atoms): 10 to 11 s each on one H100.", "r²SCAN+rVV10 relaxation of a clean slab (120 atoms): 208 s on 16 vCPUs (Intel Xeon).", "test of whether clusters break a slab's bonds, on the learned potential PET-MAD-S v1.6.0 (124 atoms): 473 s on 4 vCPUs (AMD EPYC).", "test of whether clusters break a slab's bonds, on the learned potential PET-OMat-S v1.0.0 (124 atoms): 289 s on 4 vCPUs (AMD EPYC).", "drawing of a cluster's random starts, 14 runs (121 to 126 atoms): 2 to 4 s each on 4 vCPUs (AMD EPYC, Intel Xeon).", "r²SCAN+rVV10 points that relax a cluster (first steps chosen on PET-MAD-S v1.6.0, corrected to them), in the DFT code (121 atoms): 14 s on one H100.", "r²SCAN+rVV10 points that relax a cluster, with the search for lower states (first steps chosen on PET-MAD-S v1.6.0, corrected to them), in the DFT code (121 atoms): 29 s on one H100.", "PBEsol relaxation of a clean slab, 2 runs (120 atoms): 81 to 234 s each on 16 vCPUs (Intel Xeon).", "PBEsol points that relax a cluster, with the search for lower states (first steps chosen on PET-MAD-S v1.6.0, corrected to them), in the DFT code (121 atoms): 29 s on one H100.", "rev-vdW-DF2 relaxation of a clean slab, 2 runs (120 atoms): 147 to 148 s each on 16 vCPUs (AMD EPYC, Intel Xeon).", "rev-vdW-DF2 points that relax a cluster, with the search for lower states (first steps chosen on PET-MAD-S v1.6.0, corrected to them), in the DFT code (121 atoms): 27 s on one H100.", "r²SCAN+rVV10 single point of a clean slab, with the search for lower states, in the DFT code (120 atoms): 206 s on 16 vCPUs (Intel Xeon).", "r²SCAN+rVV10 states of a free atom in the DFT code (1 atoms): 323 s on 8 vCPUs (AMD EPYC).", "r²SCAN+rVV10 relaxation of a bulk metal in the DFT code (1 atoms): 10 s on 8 vCPUs (AMD EPYC).", "r²SCAN+rVV10 single point of a clean slab, for its band edges, in the DFT code (120 atoms): 8 s on one H200.", "PBEsol single point of a clean slab, with the search for lower states, in the DFT code (120 atoms): 57 s on 16 vCPUs (AMD EPYC).", "PBEsol states of a free atom in the DFT code (1 atoms): 22 s on 8 vCPUs (AMD EPYC).", "PBEsol relaxation of a bulk metal in the DFT code (1 atoms): 7 s on 8 vCPUs (AMD EPYC).", "rev-vdW-DF2 single point of a clean slab, with the search for lower states, in the DFT code (120 atoms): 72 s on 16 vCPUs (AMD EPYC).", "rev-vdW-DF2 states of a free atom in the DFT code (1 atoms): 52 s on 8 vCPUs (AMD EPYC).", "rev-vdW-DF2 relaxation of a bulk metal in the DFT code (1 atoms): 14 s on 8 vCPUs (AMD EPYC).", "HSE06+D3(BJ) single point of a clean slab, with the search for lower states, in the DFT code (120 atoms): 41 s on one H200.", "HSE06+D3(BJ) states of a free atom in the DFT code (1 atoms): 70 s on 8 vCPUs (AMD EPYC).", "HSE06+D3(BJ) single point of a clean slab, for its band edges, in the DFT code (120 atoms): 10 s on one H200."]}